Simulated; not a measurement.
{"formula": "AgP10", "space_group": "P-1", "property": "effective masses", "method": {"name": "r²SCAN+rVV10 without spin–orbit coupling or phonons, as the bare bands' conductivity masses, averaged over each edge's carriers at 300 K", "program": "The DFT code and BoltzTraP2 26.3.1", "known_error": "In our tests against HSE06 with spin–orbit coupling, r²SCAN's mean masses were 8% off for the electrons of 12 semiconductors and 13% off for the holes of nine, which were mostly too light."}, "notes": ["A carrier's mass is the harmonic mean over directions.", "The distance to the next band is the least at one k-point, among the states within 0.1 eV of the edge.", "Coordinates of k are in the reciprocal axes of the conventional cell.", "The remaining notes are on the crystal's structure and ground state.", "The gap in r²SCAN+rVV10 is typically 20 to 30% too narrow, by our tests."], "structure": {"cell": {"a": 7.45, "b": 11.7, "c": 12.007, "alpha": 67.09, "beta": 83.94, "gamma": 84.68}, "sites": [["Ag", "2i", 0.2275, 0.1263, 0.4631], ["Ag", "2i", 0.2226, 0.8252, 0.7658], ["P", "2i", 0.0644, 0.3094, 0.9142], ["P", "2i", 0.0625, 0.5402, 0.686], ["P", "2i", 0.0729, 0.8213, 0.4548], ["P", "2i", 0.0796, 0.0905, 0.1885], ["P", "2i", 0.1712, 0.8885, 0.2583], ["P", "2i", 0.1759, 0.6246, 0.497], ["P", "2i", 0.1811, 0.1189, -0.0008], ["P", "2i", 0.1919, 0.3515, 0.7296], ["P", "2i", 0.2227, 0.4265, 0.9752], ["P", "2i", 0.2304, 0.5996, 0.7952], ["P", "2i", 0.2482, 0.2005, 0.2389], ["P", "2i", 0.2459, 0.896, 0.5387], ["P", "2i", 0.4679, 0.9012, 0.2655], ["P", "2i", 0.4712, 0.6367, 0.5131], ["P", "2i", 0.4781, 0.1425, 0.006], ["P", "2i", 0.4974, 0.4269, 0.2912], ["P", "2i", 0.5021, 0.6556, 0.0583], ["P", "2i", 0.5042, 0.1617, 0.5359], ["P", "2i", 0.4915, 0.3743, 0.7497], ["P", "2i", 0.5055, 0.893, 0.8004]], "relaxed_in": "r²SCAN+rVV10", "starting_structure": "a guess, made by putting other elements into another crystal's structure, and relaxing or resizing it with learned potentials"}, "values": {"electron_mass_mₑ": 0.91, "electron_masses_by_direction_mₑ": {"at 4° from [01−1]": 0.45, "at 10° from [011]": 1.4, "at 3° from a": 2.9}, "electron_mass_within_layers_mₑ": 0.78, "electron_density_of_states_mass_mₑ": 2.3, "effective_density_of_conduction_states_at_300_K_per_cm3": 8.9e+19, "conduction_bottom_at": "near k = (0.36, 0.15, −0.37)", "distance_to_the_next_conduction_band_eV": 0.01, "hole_mass_mₑ": 1.5, "hole_masses_by_direction_mₑ": {"at 19° from the normal to the ac plane": 0.74, "at 4° from [10−1]": 1.9, "at 30° from [110]": 17}, "hole_mass_within_layers_mₑ": 1.5, "hole_density_of_states_mass_mₑ": 3.4, "effective_density_of_valence_states_at_300_K_per_cm3": 1.6e+20, "valence_top_at": "near k = (0.03, 0.08, −0.24)", "distance_to_the_next_valence_band_eV": 0.19}, "ground_state": {"method": "r²SCAN+rVV10", "program": "dft", "energy_above_hull_meV_per_atom": 4, "magnetic_order": "none"}, "run_times": {"this_property": ["r²SCAN+rVV10 single point with band energies, 7 runs (44 atoms, 12 k-points): from 10 s (bands at 2 k-points) to 2.1 min (bands at 320 k-points) on 16 vCPUs (AMD EPYC), summing to 8.1 min.", "BoltzTraP2, band interpolation and Boltzmann transport (44 atoms, 8 bands, 579 irreducible k-points): 13 s on 4 vCPUs (AMD EPYC).", "Together these used 2.2 vCPU-hours."]}}